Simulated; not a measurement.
{"property": "segregation of a dopant, solute or vacancy to a planar fault", "host": "AlAs", "host_structure": "zinc-blende", "fault": "intrinsic stacking fault on (1 1 1)", "guest": "Sn on a site of As, at a charge of −1", "series": ["Guests on sites of As at the intrinsic stacking fault on (1 1 1) in zinc-blende AlAs"], "definition": "A segregation energy is that of the cell with the guest at a site, less that with it at the reference, 12.7 Å from the fault's middle. A negative one means that the fault binds the guest. The cell has a uniform background of opposite charge, and no free carriers. The record is for this charge alone, which needn't be the stable one. The fault is polar: in r²SCAN an electron's potential energy steps by +0.049 eV across it, as the height rises towards the cation face. So a negative guest lies 0.049 eV higher anywhere above the fault, until free carriers screen the step. Its energies are shifted to count from the crystal on the other side, with the repeated cell's own field taken out. Every method takes r²SCAN's step, so they agree more than they otherwise would.", "method": "r²SCAN, with plane waves and PAW, in a fixed periodic cell of 192 sites, in which the faults lie 26 Å apart and the guest 13.9 Å from its images. The learned potential PET-MAD, which knows no charge, relaxed 20 starts, with the guest or its neighbours pushed off each site. r²SCAN relaxed every atom, from each ideal site, shaken and without symmetry. The plane waves faded out smoothly about a cutoff of 390 eV, with Gaussian smearing of 0.01 eV, and energies are taken to zero width. The k-mesh was 2×2×1, shifted off Γ. The DFT code's search for lower electronic states ran on each final structure, and included magnetic ones. HSE06 and PBEsol repeated the main sites as single points on r²SCAN's structures, at 300 and 300 eV. The structures were scaled by 0.999 for PBEsol, which brings the pure host to that functional's own volume. There is no spin–orbit coupling, and no vibration or temperature. Neighbours are listed out to 3.00 Å, or to 1.22 times the nearest one's distance if that is more.", "known_errors": "No segregation energy has been checked against a measurement. Wider or longer cells moved ten guests' energies by 0.003 eV (3%) on average, and at most by 0.019. A search with about three times the starts, and harder shakes, changed one of 32 cases drawn at random by over 0.01 eV: an interstitial H, by 0.08. None of those guests had a lone pair.", "segregation_energy_on_the_site_nearest_the_fault's_middle_eV": {"r2SCAN": -0.005, "HSE06": -0.004, "PBEsol": -0.004}, "agreement": "Every method is within 0.01 of zero.", "lowest_site_near_the_fault": {"height_ang": -3.7, "segregation_energy_eV": {"r2SCAN": -0.01, "HSE06": -0.012, "PBEsol": -0.011}}, "sites": [{"height_ang": -0.41, "segregation_energy_eV": {"r2SCAN": -0.005, "HSE06": -0.004, "PBEsol": -0.004}, "r2SCAN": {"without_the_guest": {"stacking": "hexagonal", "neighbours_ang": "3 Al at 2.461, 1 Al at 2.467", "bader_charge_e": -2.11}, "neighbours_ang": "3 Al at 2.559, 1 Al at 2.565", "move_off_the_site_ang": 0.01, "bader_charge_e": -2.12, "gap_on_a_mesh_that_misses_the_band_edges_eV": 1.5}}, {"height_ang": 2.88, "segregation_energy_eV": {"r2SCAN": 0.027, "HSE06": 0.03, "PBEsol": 0.028}, "r2SCAN": {"without_the_guest": {"stacking": "hexagonal", "neighbours_ang": "3 Al at 2.459, 1 Al at 2.467", "bader_charge_e": -2.11}, "neighbours_ang": "3 Al at 2.555, 1 Al at 2.566", "move_off_the_site_ang": 0.0, "bader_charge_e": -2.12, "gap_on_a_mesh_that_misses_the_band_edges_eV": 1.51}}, {"height_ang": -3.7, "segregation_energy_eV": {"r2SCAN": -0.01, "HSE06": -0.012, "PBEsol": -0.011}, "r2SCAN": {"without_the_guest": {"stacking": "cubic", "neighbours_ang": "4 Al at 2.461", "bader_charge_e": -2.11}, "neighbours_ang": "4 Al at 2.558", "move_off_the_site_ang": 0.01, "bader_charge_e": -2.13, "gap_on_a_mesh_that_misses_the_band_edges_eV": 1.54}}, {"height_ang": -10.26, "segregation_energy_eV": {"r2SCAN": -0.001}, "r2SCAN": {"without_the_guest": {"stacking": "cubic", "neighbours_ang": "4 Al at 2.459", "bader_charge_e": -2.11}, "neighbours_ang": "4 Al at 2.555", "move_off_the_site_ang": 0.0, "bader_charge_e": -2.12, "gap_on_a_mesh_that_misses_the_band_edges_eV": 1.61}}, {"height_ang": 12.71, "role": "the reference", "stands_at_eV": 0.049, "r2SCAN": {"without_the_guest": {"stacking": "cubic", "neighbours_ang": "4 Al at 2.459", "bader_charge_e": -2.11}, "neighbours_ang": "4 Al at 2.555", "move_off_the_site_ang": 0.0, "bader_charge_e": -2.13, "gap_on_a_mesh_that_misses_the_band_edges_eV": 1.6}}], "clean_fault_r2SCAN": {"energy_mJ_per_m2": 27.0, "expansion_along_the_normal_ang": 0.024, "volume_for_each_site_ang3": 22.91}, "perfect_crystal_r2SCAN": {"space_group": "F-43m (216)", "unstrained_cell_to_which_the_indices_refer": {"a_ang": 5.679, "b_ang": 5.679, "c_ang": 5.679, "alpha": 90.0, "beta": 90.0, "gamma": 90.0}, "bulk_modulus_at_fixed_shape_and_sites_GPa": 76, "unstrained_gap_eV": 1.81}, "structures_r2SCAN": {"about": "The atoms are those nearest the guest, in Å from it, with z along the fault's normal.", "cell_ang": [[12.047, -6.955, 0.0], [0.0, 13.91, 0.0], [0.0, 0.0, 26.253]], "at_a_height_of_-0.41_ang": ["Sn 0.000 0.000 0.000", "Al 2.085 1.204 0.864", "Al 0.000 -2.408 0.865", "Al -2.086 1.204 0.865", "Al 0.000 0.001 -2.565", "As 4.066 0.014 0.012", "As -2.022 -3.528 0.012", "As 2.021 -3.528 0.012", "As -2.045 3.515 0.012", "As 2.045 3.515 0.012", "As -4.067 0.014 0.012", "Al 0.000 0.001 4.073", "As 2.028 1.171 -3.341", "As 0.000 -2.341 -3.341", "As -2.028 1.171 -3.341", "As 2.038 1.177 3.338", "As 0.000 -2.353 3.339", "As -2.038 1.177 3.339"], "at_the_reference": ["Sn 0.000 0.000 0.000", "Al -2.086 -1.204 0.850", "Al 0.000 2.409 0.849", "Al 2.086 -1.204 0.849", "Al 0.000 0.000 -2.558", "As 2.025 3.525 0.004", "As -2.040 -3.516 0.004", "As 2.040 -3.516 0.004", "As -4.065 -0.009 0.004", "As -2.025 3.525 0.004", "As 4.066 -0.009 0.004", "As -2.042 -1.179 3.319", "As 2.029 1.171 -3.330", "As 0.000 2.358 3.319", "As 2.042 -1.179 3.319", "As 0.000 -2.343 -3.330", "As -2.028 1.171 -3.330"]}, "run_times": ["r²SCAN relaxation of the perfect crystal, in the DFT code (2 atoms): 7 s on 8 vCPUs (AMD EPYC).", "r²SCAN relaxation of a fault, with single points of it and of the perfect crystal, in the DFT code, 2 runs (16 to 28 atoms): 43 to 103 s each on 16 vCPUs (AMD EPYC).", "a search of a guest's sites and forms on the learned potential PET-MAD (192 atoms): 127 s on 16 vCPUs (AMD EPYC).", "r²SCAN runs of the wide cell without a guest, in the DFT code, 2 runs (192 atoms): 48 to 117 s each on 16 vCPUs (AMD EPYC, Intel Xeon).", "r²SCAN relaxation and single point of a guest at one site, in the DFT code, 5 runs (192 atoms): 265 to 584 s each on 16 vCPUs (AMD EPYC, Intel Xeon).", "HSE06 single points on r²SCAN's structures, in the DFT code (192 atoms): 59 s on one H100.", "PBEsol search for the perfect crystal's volume, in the DFT code (2 atoms): 4 s on 8 vCPUs (AMD EPYC).", "PBEsol single points on r²SCAN's structures, in the DFT code, 4 runs (192 atoms): 167 to 290 s each on 16 vCPUs (AMD EPYC 9755, Intel Xeon 6975P-C, Intel Xeon Platinum 8488C)."]}